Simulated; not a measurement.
{"material": "Fm-3m Pd(111) on C2/m HgCdO₂(100)", "family": "metals on semiconductors and insulators", "design": {"substrate": "HgCdO2", "film": "Pd", "fit": 1}, "method": "One abrupt interface between two stoichiometric slabs in vacuum, at 0 K, with the film strained to the substrate. Indices are on the axes of each space group's standard setting. Each crystal was relaxed beforehand in r²SCAN+rVV10 in VASP. The learned potential PET-MAD ranked its faces and endings, and with D3 chose the arrangement, and but for magnetic metals and some other magnets set the film's thinning and inner displacements and each slab's far face, which DFT holds as they are. r²SCAN+rVV10 in our DFT code (PAW, 480 eV, dipole correction) relaxed up to 6 Å on each side of the interface, and the same atoms of each slab alone, for up to three pairs of endings. The values are those of the pair with the highest work of separation less the cost of its two cuts, which is the potential's less what the bare slabs gain in DFT. Band edges are those of the unstrained bulk crystals in HSE06, plus any spin–orbit shift from r²SCAN in VASP, lined up by the atoms' potentials in each slab's middle, and followed to the interface along any field there.", "check_against_measurements": {"summary": "The barriers were compared with published measurements on 249 pairs, whatever face was measured and with a pair's two barriers related by its measured gap, and were 0.45 eV off for electrons and 0.53 for holes (root mean square), with the largest misses on wide gaps. Their differences between two substrates under one metal beat predicting none, though for electrons only narrowly without the gaps of over 5 eV, but those between two metals on one substrate didn't: they were 0.44 eV off against 0.38, though 70% of those measured at 0.2 eV or more had the right sign. The works were compared with those of 62 pairs, mostly from liquid drops on ceramics or glass and then raised by 28% (the median by which the solid metals' calculated surface energies exceed their liquids' measured surface tensions), and were 0.76 J/m² too high on average, most of all on nitrides, SiC and diamond, and their differences were worse than predicting none (1.04 against 0.54 J/m²). The dipole is unchecked. Where two metals' barriers were calculated to differ by 0.65 eV or more, the measured difference was typically a third of that, so a ranking of metals is the calculation's, and may not hold in real contacts. The 25 electron barriers that were calculated at 0.6 eV or less, with 1.5 eV or more for holes, were 0.5 eV too low on average. About a fifth of the library was added after this comparison: most of its magnets, ordered alloys and semimetals, every crystal of over 24 atoms, and those with Pr, Nd or a noble gas. Eleven electron barriers with those metals, seven of them Cr's, were then 0.77 eV off, or 0.43 without Cr on BN, which was 2.2 eV too low. Three more were stopped unfinished.", "properties": {"electron barrier": {"bar": "missed, with an error in a change of substrate of 0.63 eV, against a bar of 0.40 and 1.31 for predicting no change", "least_change_taken_as_resolved": "0.65 eV"}, "hole barrier": {"bar": "missed, with an error in a change of substrate of 0.80 eV, against a bar of 0.40 and 1.71 for predicting no change", "least_change_taken_as_resolved": "0.8 eV"}}, "failed": {"a barrier's change between two metals on one substrate": "an error of 0.44 eV, against a bar of 0.40 and 0.38 for predicting no change", "work of separation": "an error in a change of 1.04 J/m², against a bar of 0.45 and 0.54 for predicting no change"}}, "known_limit": "Against measurements of liquid metals on crystals with a gap, this method's works of separation did worse than predicting no change. They are those of ideal, clean faces, and can be many times the measured ones, above all on diamond, SiC and nitrides. Our DFT code often warns that a k-mesh, which is shifted off Γ, lacks the crystal's symmetry. For 107 bulk crystals with that warning, the HSE06 gaps were within 0.1 eV of VASP's. Its effect on the slabs is untested.", "warnings": ["Nothing tests how far the two crystals would react in time, or whether this interface could be grown. Other faces, endings or oxygen contents can give very different values."], "caution": "Some of these results are doubtful; see the notes after them.", "substrate": {"formula": "HgCdO2", "space_group": "C2/m", "lattice_lengths_A": [6.019, 3.463, 6.466], "face": "(100)", "cells_in_the_ending": 1, "outer_planes_before_relaxing": "O, HgCd at 0.7 Å, O at 1.4 Å, O at 2.9 Å", "on_the_relaxed_bare_face": "each element's outermost atom lies at a depth of 0.0 Å for O, 0.5 Å for Hg and 0.6 Å for Cd", "hse06_gap_eV": 1.85, "r2scan_rvv10_gap_without_spin_orbit_coupling_eV": 0.79, "spin_orbit_coupling_included": true, "bare_ionisation_energy_eV": 6.46, "bare_electron_affinity_eV": 4.61}, "film": {"formula": "Pd", "space_group": "Fm-3m", "lattice_lengths_A": [3.897, 3.897, 3.897], "face": "(111)", "cells_in_the_ending": 1, "outer_planes_before_relaxing": "Pd, Pd at 2.3 Å", "note": "The lattice lengths are the unstrained crystal's, and the bare levels the strained film's.", "bare_work_function_eV": 5.35}, "fit": "7 cells of Pd(111) on 2 of HgCdO₂(100), with [12-3] along [010], in 44.8 Å² and 106 atoms; the film is strained by +2.4% and −5.0% in the plane and +1.6% along its normal", "values": {"electron_barrier_eV": 0.24, "hole_barrier_eV": 1.61, "work_of_separation_J_per_m2": 1.53, "shortest_distance_across_A": 2.09, "interface_dipole_eV": 0.5}, "standard_errors": {"electron_barrier_eV": 0.2, "hole_barrier_eV": 0.2, "interface_dipole_eV": 0.2}, "definitions": {"electron_barrier_eV": "The substrate's conduction edge less the Fermi level.", "hole_barrier_eV": "The Fermi level less the substrate's valence edge.", "work_of_separation_J_per_m2": "The energy to part the interface into two relaxed slabs, with the film still strained.", "shortest_distance_across_A": "The shortest distance between an atom of the substrate and one of the film.", "interface_dipole_eV": "How far joining raises the film's levels against the substrate's, from where a common vacuum level puts them.", "standard_errors": "Rough allowances for tied endings, a field in a slab, charge in r²SCAN's bands or a semimetal's gap on the k-mesh. They aren't statistical, and leave out the method's own error."}, "search": ["the learned potential PET-MAD, with D3's dispersion, relaxed 32 placings, and has a work of separation of 1.61 J/m² for this one", "HgCdO₂ ends, before relaxing and in one cell of its face, in O, HgCd at 0.7 Å, O at 1.4 Å, O at 2.9 Å"], "other_endings": [], "bonding": "shortest distance across 2.09 Å (Pd–O, the film's atom first); contacts within 1.17 times their covalent radii and 0.7 Å of both atoms' shortest: Pd–O 4.5 per nm² at 2.09–2.11 Å, Pd–Cd 4.5 per nm² at 2.76–2.91 Å, Pd–Hg 6.7 per nm² at 2.82–2.94 Å", "structure": {"cell_A": [[-6.927, 0.0, 0.0], [-3.463, -6.466, 0.0], [0.0, 0.0, 48.0]], "symbols": "O Hg Cd O O Hg Cd O O Hg Cd O O Hg Cd O O Hg Cd O O Hg Cd O O Hg Cd O O Hg Cd O O Hg Cd O O Hg Cd O O Hg Cd O O Hg Cd O O Hg Cd O O Hg Cd O O Hg Cd O O Hg Cd O Pd Pd Pd Pd Pd Pd Pd Pd Pd Pd Pd Pd Pd Pd Pd Pd Pd Pd Pd Pd Pd Pd Pd Pd Pd Pd Pd Pd Pd Pd Pd Pd Pd Pd Pd Pd Pd Pd Pd Pd Pd Pd", "substrate_atoms": 64, "positions_from_the_learned_potential_A": [[-5.19, -2.87, 6.59], [-5.19, -0.98, 7.11], [-6.93, -4.1, 7.22], [-5.2, -5.54, 7.66], [-6.93, -3.75, 9.46], [-6.93, -1.89, 10.07], [-5.2, -5.14, 10.0], [-6.93, -0.02, 10.67], [-5.19, -4.58, 12.24], [-5.19, -2.71, 12.92], [-6.93, -5.94, 12.92], [-5.19, -0.84, 13.61], [-6.93, -5.33, 15.15], [-6.93, -3.46, 15.84], [-5.19, -0.23, 15.84], [-6.93, -1.59, 16.52], [-5.19, -6.08, 18.06], [-5.19, -4.21, 18.75], [-6.93, -0.98, 18.75], [-5.19, -2.34, 19.44], [-6.93, -0.37, 20.98], [-6.93, -4.96, 21.66], [-5.19, -1.73, 21.66], [-6.93, -3.09, 22.35], [-5.19, -1.15, 23.91], [-5.2, -5.76, 24.59], [-6.93, -2.52, 24.55], [-5.21, -3.9, 25.24], [-6.94, -1.94, 26.82], [-3.44, -0.16, 27.46], [-5.22, -3.24, 27.41], [-6.89, -4.71, 28.04], [-1.73, -2.87, 6.59], [-1.73, -0.98, 7.11], [-3.46, -4.1, 7.22], [-8.66, -5.54, 7.66], [-3.46, -3.75, 9.46], [-3.46, -1.89, 10.07], [-8.66, -5.14, 10.0], [-3.46, -0.02, 10.67], [-8.66, -4.58, 12.24], [-1.73, -2.71, 12.92], [-3.46, -5.94, 12.92], [-1.73, -0.84, 13.61], [-3.46, -5.33, 15.15], [-3.46, -3.46, 15.84], [-1.73, -0.23, 15.84], [-3.46, -1.59, 16.52], [-8.66, -6.08, 18.06], [-8.66, -4.21, 18.75], [-3.46, -0.98, 18.75], [-1.73, -2.34, 19.44], [-3.46, -0.37, 20.98], [-3.46, -4.96, 21.66], [-1.73, -1.73, 21.66], [-3.46, -3.09, 22.35], [-1.73, -1.14, 23.91], [-8.65, -5.77, 24.6], [-3.46, -2.54, 24.54], [-8.65, -3.91, 25.25], [-3.44, -2.01, 26.77], [-6.94, -0.08, 27.55], [-8.64, -3.3, 27.42], [-3.5, -4.59, 28.08], [-3.15, -4.25, 41.41], [-3.52, -2.78, 39.13], [-3.91, -1.29, 36.88], [-2.82, -4.41, 34.63], [-3.22, -2.92, 32.38], [-4.09, -4.23, 30.05], [-2.65, -1.48, 41.41], [-3.03, -0.01, 39.13], [-6.88, -4.99, 36.88], [-2.33, -1.64, 34.62], [-2.74, -0.13, 32.32], [-3.64, -1.46, 30.05], [-7.6, -3.33, 41.41], [-1.05, -1.86, 39.13], [-1.44, -0.37, 36.88], [-7.27, -3.49, 34.63], [-7.67, -1.98, 32.4], [-8.57, -3.24, 30.19], [-7.1, -0.56, 41.41], [-4.02, -5.55, 39.13], [-4.41, -4.06, 36.88], [-6.78, -0.72, 34.63], [-3.71, -5.7, 32.38], [-1.18, -0.52, 30.09], [-5.12, -2.41, 41.41], [-5.5, -0.93, 39.13], [-9.35, -5.91, 36.88], [-4.8, -2.57, 34.61], [-5.19, -1.08, 32.37], [-6.11, -2.33, 30.05], [-8.09, -6.1, 41.41], [-8.47, -4.63, 39.13], [-1.93, -3.14, 36.88], [-7.77, -6.27, 34.62], [-8.16, -4.77, 32.4], [-9.05, -6.09, 30.13], [-5.62, -5.18, 41.41], [-6.0, -3.71, 39.13], [-6.39, -2.22, 36.88], [-5.3, -5.33, 34.6], [-5.67, -3.85, 32.31], [-6.61, -5.09, 30.06]], "relaxed_positions_A": [[-5.19, -2.87, 6.59], [-5.19, -0.98, 7.11], [-6.93, -4.1, 7.22], [-5.2, -5.54, 7.66], [-6.93, -3.75, 9.46], [-6.93, -1.89, 10.07], [-5.2, -5.14, 10.0], [-6.93, -0.02, 10.67], [-5.19, -4.58, 12.24], [-5.19, -2.71, 12.92], [-6.93, -5.94, 12.92], [-5.19, -0.84, 13.61], [-6.93, -5.33, 15.15], [-6.93, -3.46, 15.84], [-5.19, -0.23, 15.84], [-6.93, -1.59, 16.52], [-5.19, -6.08, 18.06], [-5.19, -4.21, 18.75], [-6.93, -0.98, 18.75], [-5.19, -2.34, 19.44], [-6.93, -0.37, 20.98], [-6.93, -4.96, 21.66], [-5.19, -1.73, 21.66], [-6.93, -3.09, 22.35], [-5.2, -1.15, 23.9], [-5.2, -5.76, 24.59], [-6.93, -2.52, 24.55], [-5.21, -3.89, 25.24], [-6.95, -1.93, 26.78], [-3.45, -0.15, 27.48], [-5.22, -3.22, 27.43], [-6.9, -4.68, 28.02], [-1.73, -2.87, 6.59], [-1.73, -0.98, 7.11], [-3.46, -4.1, 7.22], [-8.66, -5.54, 7.66], [-3.46, -3.75, 9.46], [-3.46, -1.89, 10.07], [-8.66, -5.14, 10.0], [-3.46, -0.02, 10.67], [-8.66, -4.58, 12.24], [-1.73, -2.71, 12.92], [-3.46, -5.94, 12.92], [-1.73, -0.84, 13.61], [-3.46, -5.33, 15.15], [-3.46, -3.46, 15.84], [-1.73, -0.23, 15.84], [-3.46, -1.59, 16.52], [-8.66, -6.08, 18.06], [-8.66, -4.21, 18.75], [-3.46, -0.98, 18.75], [-1.73, -2.34, 19.44], [-3.46, -0.37, 20.98], [-3.46, -4.96, 21.66], [-1.73, -1.73, 21.66], [-3.46, -3.09, 22.35], [-1.74, -1.15, 23.9], [-8.66, -5.77, 24.59], [-3.47, -2.54, 24.54], [-8.65, -3.91, 25.24], [-3.45, -2.0, 26.75], [-6.95, -0.08, 27.56], [-8.65, -3.29, 27.42], [-3.51, -4.57, 28.05], [-3.16, -4.22, 41.46], [-3.54, -2.75, 39.18], [-3.93, -1.26, 36.92], [-2.82, -4.39, 34.66], [-3.21, -2.9, 32.4], [-4.08, -4.22, 30.05], [-2.67, -1.45, 41.46], [-3.04, 0.02, 39.18], [-6.9, -4.96, 36.92], [-2.34, -1.61, 34.66], [-2.72, -0.12, 32.34], [-3.62, -1.46, 30.08], [-7.61, -3.3, 41.46], [-1.06, -1.83, 39.18], [-1.45, -0.34, 36.92], [-7.27, -3.47, 34.65], [-7.66, -1.97, 32.41], [-8.56, -3.24, 30.18], [-7.12, -0.53, 41.46], [-4.03, -5.52, 39.18], [-4.42, -4.03, 36.92], [-6.78, -0.69, 34.67], [-3.7, -5.68, 32.4], [-1.16, -0.52, 30.11], [-5.14, -2.38, 41.46], [-5.52, -0.9, 39.18], [-9.37, -5.88, 36.92], [-4.81, -2.55, 34.65], [-5.19, -1.07, 32.39], [-6.1, -2.33, 30.06], [-8.11, -6.07, 41.46], [-8.49, -4.6, 39.18], [-1.95, -3.11, 36.92], [-7.77, -6.24, 34.65], [-8.16, -4.76, 32.4], [-9.04, -6.1, 30.12], [-5.63, -5.15, 41.46], [-6.01, -3.67, 39.18], [-6.4, -2.18, 36.92], [-5.3, -5.31, 34.63], [-5.67, -3.83, 32.32], [-6.61, -5.08, 30.06]], "largest_force_eV_per_A": 0.013}, "notes_on_the_results": {"warnings": ["The Fermi level has reached r²SCAN's own conduction band, whose carriers hold it back, so the barriers are less sure. The edges are read just behind the relaxed atoms."]}, "run_times": ["structure search with the learned potential PET-MAD and D3 (106 atoms): 155 s on 16 vCPUs (Intel Xeon).", "r²SCAN+rVV10 potentials and edges of a bulk crystal in our DFT code (4 atoms): 4 s on 16 vCPUs (AMD EPYC).", "HSE06 band edges of a bulk crystal in our DFT code (4 atoms): 6 s on 16 vCPUs (AMD EPYC).", "r²SCAN+rVV10 relaxation of a slab in our DFT code, 3 runs (42 to 106 atoms): 37 to 645 s each on 16 vCPUs (AMD EPYC).", "r²SCAN+rVV10 single point of a slab in our DFT code, 3 runs (42 to 106 atoms): 65 to 375 s each on 16 vCPUs (AMD EPYC)."]}